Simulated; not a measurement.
{"material": "amorphous Sb₂₃Si₆Se₆₃.₉S₇.₁", "family": "chalcogenide glasses", "design": {"Ge": 0, "As": 0, "Sb": 23, "Si": 6, "Ga": 0, "chalcogens": {"Se": 90, "S": 10}}, "nominal_atomic_percent": {"Sb": 23, "Si": 6, "Se": 63.9, "S": 7.1}, "method": "One small cell of this glass. Two learned potentials were used, both NEPs fitted to r²SCAN-D3. The second is the first, fitted further with 1,739 structures of Sb with S, Se or Te. The second quenched this cell from the melt, at the density of its own larger glasses. The first's quench, which is also among the runs, only gave the glass's own record its density. r²SCAN-D3 in the DFT code relaxed the atoms without spin, with the volume held, and HSE06 was run on the result. A gap lies between a cell's highest filled and lowest empty levels at Γ. The gap without tail states leaves about four orbitals per hundred atoms out of each band. The formation energy is from the elements' crystals, with no correction. The quench is many orders of magnitude faster than any real melt's, and the glass has no hydrogen or pores, so a deposited film may be denser or lighter. This composition may crystallise or unmix when it is really melted. The potentials' structures are approximate, which can leave the gaps a little too narrow, and the second's haven't been compared with measurements. No glass with Sb and without Ge was compared with measurements.", "check_against_measurements": "None of these values has been checked against measurements.", "atoms_in_the_cell": {"S": 6, "Sb": 18, "Se": 51, "Si": 5}, "shows_crystalline_order": false, "formation_energy_ev_per_atom": -0.17, "r2scan_gap_ev": null, "r2scan_gap_without_tail_states_ev": 1.677, "hse06_gap_ev": null, "hse06_gap_without_tail_states_ev": 2.145, "relaxation": {"converged": true, "largest_force_left_ev_per_angstrom": 0.052}, "structure_from_the_learned_potential": {"cubic_cell_side_angstrom": 13.496, "positions_angstrom": {"S": [[7.972, 7.604, 6.724], [11.451, 12.992, 10.526], [7.134, 8.262, 3.047], [9.623, 0.94, 7.698], [9.851, 9.701, 4.768], [1.336, 11.659, 4.416]], "Sb": [[3.113, 7.187, 12.584], [11.695, 11.17, 2.478], [0.902, 13.445, 6.106], [12.272, 6.914, 9.289], [11.39, 1.548, 1.0], [7.62, 2.954, 0.248], [10.312, 6.695, 6.03], [4.777, 4.616, 10.241], [2.463, 10.168, 7.898], [4.839, 0.931, 10.334], [11.188, 1.932, 10.459], [1.127, 0.332, 13.085], [11.065, 2.308, 6.171], [7.473, 3.308, 7.921], [7.039, 6.827, 13.383], [8.079, 0.454, 5.799], [8.499, 6.757, 9.783], [0.847, 7.746, 4.753]], "Se": [[3.388, 10.983, 13.285], [1.641, 12.841, 10.483], [9.308, 1.135, 12.953], [6.543, 1.387, 2.071], [13.249, 1.978, 8.712], [10.127, 9.464, 1.268], [5.932, 1.522, 6.827], [4.858, 5.395, 0.012], [12.241, 12.624, 0.296], [1.059, 4.995, 7.561], [3.958, 12.345, 7.777], [3.744, 3.642, 3.94], [4.723, 8.87, 8.293], [1.062, 2.139, 1.764], [5.728, 5.282, 7.919], [6.552, 7.946, 11.128], [0.948, 5.776, 13.211], [11.917, 8.401, 7.162], [7.729, 11.796, 2.607], [13.069, 7.211, 0.935], [2.713, 1.61, 3.349], [7.069, 2.359, 10.364], [2.743, 10.165, 5.192], [9.269, 10.884, 7.946], [9.115, 4.718, 11.562], [12.803, 5.549, 4.32], [9.441, 4.173, 1.745], [9.777, 12.94, 2.939], [6.032, 8.874, 1.214], [8.952, 2.628, 4.632], [10.446, 8.167, 10.681], [5.029, 11.221, 11.657], [0.538, 9.345, 0.625], [4.203, 1.743, 12.803], [2.834, 6.346, 10.16], [10.512, 5.276, 13.406], [7.324, 11.47, 9.185], [3.236, 2.715, 9.374], [12.957, 2.4, 12.421], [6.77, 12.475, 12.665], [2.952, 7.23, 3.23], [12.234, 0.406, 4.753], [0.479, 3.939, 5.539], [10.581, 5.026, 8.028], [6.418, 10.67, 5.606], [13.084, 10.028, 12.029], [0.753, 8.779, 10.483], [2.298, 6.815, 6.713], [2.506, 5.056, 2.542], [13.097, 11.798, 7.665], [4.005, 12.295, 1.656]], "Si": [[8.654, 9.758, 2.976], [5.384, 0.211, 0.491], [8.347, 9.649, 6.293], [5.682, 10.846, 7.733], [13.211, 13.292, 9.398]]}}, "structure_relaxed_by_dft": {"cubic_cell_side_angstrom": 13.496, "positions_angstrom": {"S": [[8.054, 7.364, 6.413], [11.38, 12.698, 10.394], [7.468, 8.117, 3.16], [9.844, 0.805, 7.192], [9.924, 9.844, 4.954], [1.39, 11.458, 4.359]], "Sb": [[3.293, 6.819, 13.086], [11.964, 11.373, 2.576], [0.9, 13.367, 5.847], [12.473, 6.843, 9.482], [10.802, 1.53, 1.022], [7.485, 2.656, 13.271], [10.465, 6.56, 6.042], [4.883, 4.214, 10.634], [2.518, 10.835, 8.193], [4.259, 0.549, 10.368], [10.762, 1.559, 10.403], [0.759, 0.781, 13.099], [11.312, 2.476, 6.106], [7.686, 3.0, 8.283], [7.282, 7.074, 13.487], [8.138, 0.83, 5.358], [8.277, 6.879, 9.62], [0.837, 7.825, 5.112]], "Se": [[2.632, 11.518, 0.395], [1.526, 12.644, 10.358], [9.099, 0.587, 12.756], [6.5, 1.39, 1.92], [12.96, 1.876, 8.777], [10.715, 9.242, 1.627], [6.163, 2.149, 6.414], [5.386, 5.301, 0.282], [12.27, 12.519, 0.237], [1.367, 5.182, 7.963], [4.199, 12.856, 7.467], [3.746, 3.779, 2.584], [4.735, 9.571, 8.884], [0.524, 2.653, 1.476], [6.209, 5.198, 8.559], [6.762, 8.284, 11.284], [0.996, 5.675, 12.477], [11.783, 8.323, 7.461], [8.001, 11.533, 2.225], [13.076, 6.694, 0.616], [2.009, 2.323, 3.269], [6.823, 1.436, 10.199], [2.857, 10.149, 5.406], [8.994, 10.145, 8.43], [8.614, 4.86, 11.288], [13.28, 5.363, 4.804], [9.356, 3.844, 1.084], [9.811, 12.84, 3.045], [6.166, 8.938, 1.499], [9.387, 2.893, 4.373], [10.648, 7.844, 11.103], [4.374, 10.469, 12.681], [0.595, 8.837, 0.492], [3.863, 1.672, 12.847], [3.446, 6.328, 10.499], [10.489, 5.875, 12.454], [7.645, 12.089, 8.818], [3.238, 2.671, 9.317], [12.318, 2.528, 12.363], [6.046, 12.189, 12.633], [2.915, 7.535, 3.506], [12.559, 0.694, 4.298], [1.421, 4.057, 5.908], [10.412, 4.879, 7.952], [6.443, 10.567, 5.675], [13.368, 9.904, 12.017], [0.774, 8.813, 10.147], [2.227, 7.257, 7.258], [2.323, 5.657, 2.231], [12.97, 11.798, 7.38], [3.862, 12.487, 2.137]], "Si": [[8.967, 9.619, 3.027], [5.059, 0.216, 0.625], [8.314, 9.461, 6.339], [5.789, 11.231, 7.774], [13.123, 13.141, 9.222]]}}, "notes_on_the_results": {"why_null": "Values of r2scan_gap_ev and hse06_gap_ev that aren't known to be sound are left out."}, "run_times": ["the first learned potential's quench at 0.5 K/ps in LAMMPS, 4 melts to a run, 4 runs (399 to 401 atoms): 5,078 to 8,883 s each on 4 vCPUs (AMD EPYC, Intel Xeon).", "the second learned potential's quench at 0.5 K/ps in LAMMPS, 16 melts to a run: 7,215 s on 16 vCPUs (AMD EPYC).", "the second learned potential's quench of small cells in LAMMPS, 6 cells to a run: 120 s on 8 vCPUs (AMD EPYC).", "r²SCAN-D3 relaxation of the atoms in the DFT code, 6 cells to a run: 790 s on 16 vCPUs (Intel Xeon).", "HSE06 single point, 6 cells to a run: 418 s on 16 vCPUs (Intel Xeon).", "r²SCAN-D3 single point, 6 cells to a run: 90 s on 16 vCPUs (Intel Xeon)."]}